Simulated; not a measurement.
{"formula": "Ag(NO3)2", "space_group": "P2_1/c", "property": "magnetic ground state among collinear orders", "method": {"name": "r²SCAN+rVV10", "program": "dft", "known_error": "On insulators without a U in our tests, it told rightly whether a magnet has a net moment or is an antiferromagnet in 124 of 135, missed measured ordered moments by 0.4 μB on average, and gave an order to 9 of 22 that really have none. Its competing phases and elements may have used one too. Put on one zero, their energies agreed within 0.13 meV per atom in nine of ten, but about one magnetic run in fifty ended in another state."}, "notes": ["The moments are spins alone, and a site's is that within a sphere whose radius is about 0.4 of its atom's shortest bond.", "A label such as O1 counts that element's sites, in the structure's order.", "Without a U, the gap in r²SCAN+rVV10 of a compound with moments on an open d shell can be several times too narrow."], "caution": "Some of these results are doubtful; see the notes after them.", "structure": {"cell": {"a": 4.392, "b": 6.336, "c": 8.26, "beta": 108.83}, "sites": [["Ag", "2a", 0, 0, 0], ["N", "4e", 0.3088, 0.1845, 0.3295], ["O", "4e", 0.0336, 0.2069, 0.2173], ["O", "4e", 0.3751, 0.198, 0.9608], ["O", "4e", 0.5053, 0.058, 0.3141]], "relaxed_in": "r²SCAN+rVV10", "starting_structure": "a guess, made by putting other elements into another crystal's structure, and relaxing or resizing it with learned potentials"}, "values": {"magnetic_order": "ferromagnetic", "kind_of_order_is_decided_in_this_method": false, "net_moment_μB_per_formula_unit": 1.0, "magnetisation_T": 0.11, "site_moments_μB": {"Ag": 0.45, "O1": 0.08, "O2": 0.09}, "list_of_orders": [{"order": "spins opposed in none of the Ag–Ag pairs at 4.39 Å, half at 5.21 Å and none at 6.34 Å", "energy_meV_per_magnetic_atom": -0.1}, {"order": "parallel spins", "energy_meV_per_magnetic_atom": 0}, {"order": "spins opposed in all of the Ag–Ag pairs at 4.39 Å, half at 5.21 Å and none at 6.34 Å", "energy_meV_per_magnetic_atom": 0.6}, {"order": "spins opposed in none of the Ag–Ag pairs at 4.39 Å, half at 5.21 Å and all at 6.34 Å", "energy_meV_per_magnetic_atom": 0.6}]}, "ground_state": {"method": "r²SCAN+rVV10", "program": "dft", "energy_above_hull_meV_per_atom": 0}, "notes_on_the_results": {"notes": ["By their coarse meshes of k-points, the list's energies can be several meV off.", "The magnetic order is undecided, since the lowest states are too close to rank with confidence. One of them has opposed spins and no net moment, and the values are for another.", "No state is clearly lower than this one, of those found from 14 collinear starts. The list's distances and energies, per Ag, are from rougher runs with fewer k-points, on the structure relaxed from parallel spins. With the two compared states relaxed and with the full k-points, the best other state lies 0.1 meV per Ag lower. That is so slight that parallel spins are shown by convention. The gap depends on the order: in r²SCAN+rVV10 and on the same k-points, another state, with opposed spins and no net moment, has a gap that is 0.26 eV wider. In the rougher runs, an opposed order at +1.2 meV per Ag has a gap in r²SCAN+rVV10 that is 0.36 eV wider than parallel spins'. The list leaves out further states, from +1.1 up."]}}